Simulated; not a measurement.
{"formula": "ZrPdZn2", "space_group": "Cmcm", "property": "plasma frequency and Fermi velocity", "method": {"name": "r²SCAN", "program": "The DFT code and BoltzTraP2 26.3.1", "known_error": "In our tests on 28 metals, its plasma frequencies missed the measured ones by 13% in the median and were mostly too high, most of all in the magnets Fe and FeSn, at 1.7 and 2.6 times the measured."}, "notes": ["BoltzTraP2 interpolated the bands from 684 irreducible k-points. The sums over the Fermi surface are at 300 K, without spin–orbit coupling. The plasma frequency is Drude's, unscreened. All electrons are taken to have one mean free path λ, which isn't calculated. Correlations that make electrons heavier are left out."], "structure": {"cell": {"a": 4.309, "b": 9.379, "c": 6.499}, "sites": [["Zr", "4c", 0, 0.0843, 0.25], ["Pd", "4c", 0, 0.7939, 0.25], ["Zn", "8f", 0, 0.3746, 0.0559]], "relaxed_in": "r²SCAN", "starting_structure": "a guess, made by putting other elements into a known structure and scaling its cell"}, "values": {"plasma_frequency_eV": 3.84, "rms_fermi_velocity_1e5_m_per_s": 3.62, "resistivity_times_mean_free_path_1e-16_ohm_m2": 13.4, "lowest_plasma_frequency_eV": 3.73, "highest_plasma_frequency_eV": 3.91, "resistivity_times_mean_free_path_along_best_axis_1e-16_ohm_m2": 12.8, "resistivity_times_mean_free_path_along_worst_axis_1e-16_ohm_m2": 14.0}, "ground_state": {"method": "r²SCAN", "program": "dft", "energy_above_hull_meV_per_atom": 52, "magnetic_order": "none"}, "notes_on_the_results": {"notes": ["The plasma frequency is 3.91 eV along b, 3.89 along a and 3.73 along c, with a root mean square of 3.84. On their own k-mesh, these sums have 0.71 states per eV and atom at the Fermi level.", "The resistivity times λ is 12.8 × 10⁻¹⁶ Ω m² along b, 13.5 along a and 14.0 along c, with a harmonic mean of 13.4."]}, "run_times": {"this_property": ["r²SCAN single point with band energies (8 atoms, 400 k-points, bands at 108 k-points): 18 s on 4 vCPUs (AMD EPYC).", "r²SCAN single point with band energies, 4 runs (8 atoms, 400 k-points): from 10 s (bands at 264 k-points) to 27 s (bands at 684 k-points) on 16 vCPUs (Intel Xeon), summing to 81 s.", "BoltzTraP2, band interpolation and Boltzmann transport, 3 runs (8 atoms, 6 bands): from 5 s (108 irreducible k-points) to 6 s (684 irreducible k-points) on 4 vCPUs (Intel Xeon), summing to 16 s.", "Together these used 24 vCPU-minutes."]}}